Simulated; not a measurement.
{"formula": "CrRh6Al5", "space_group": "Immm", "property": "altermagnetism and spin splitting", "method": {"name": "r²SCAN", "program": "dft", "known_error": "Its classing of a given order agreed with a second analysis for all 137 antiferromagnets in our tests, so it is as sure as the calculated order and structure."}, "notes": ["In the calculated order, spins are opposed in all of the Cr–Cr pairs at 4.22 Å and in none at 5.99 Å. The real crystal's pattern can be another.", "The remaining notes are on the crystal's structure and ground state.", "r²SCAN can give a metal moments that are too large, or that the real one lacks, and can choose the wrong order."], "values": {"is_altermagnet": false, "largest_spin_moment_within_a_sphere_μB": 3.04}, "structure": {"cell": {"a": 4.217, "b": 5.989, "c": 12.663}, "sites": [["Cr", "2a", 0, 0, 0], ["Rh", "4h", 0, 0.244, 0.5], ["Rh", "8l", 0, 0.2528, 0.1683], ["Al", "2d", 0.5, 0, 0.5], ["Al", "4i", 0, 0, 0.3324], ["Al", "4j", 0.5, 0, 0.1633]], "relaxed_in": "r²SCAN", "starting_structure": "a guess, made by putting other elements into another crystal's structure, and relaxing or resizing it with learned potentials"}, "ground_state": {"method": "r²SCAN", "program": "dft", "energy_above_hull_meV_per_atom": 0, "magnetic_order": "antiferromagnetic"}, "notes_on_the_results": {"notes": ["It isn't an altermagnet, since a translation takes one spin's atoms to the other's, which makes the two spins' bands the same at every k-point. None of the orders that were searched is one."]}}